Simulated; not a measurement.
{"formula": "BaSrTi2O6", "space_group": "Fm-3m", "property": "relaxed structure and ground state", "method": {"name": "RPBE", "program": "dft", "in_general": "The crystal is relaxed with density functional theory in a plane-wave PAW code, using RPBE, a GGA functional, with spin. DFT starts from a learned potential's guess (PET-MAD or PET-OMat) where that lies near the starting structure, and from the starting structure too where the guess goes far. A few collinear magnetic orders are tried wherever a moment survives, and the relaxation keeps the starting symmetry unless such an order lowers it. All this is at 0 K, for perfectly ordered crystals, without zero-point energy, spin–orbit coupling, a Hubbard U or long-range dispersion forces.", "caveats": ["The real crystal has Ba and Sr at random. This is an ordered cubic model of it, in which they alternate."]}, "values": {"volume_Å3_per_atom": 12.95, "density_g_per_cm3": 5.34, "formation_energy_eV_per_atom": -2.908, "band_gap_eV": 1.79, "least_direct_gap_eV": 1.79, "magnetic_order": "none"}, "structure": {"cell": {"a": 8.03}, "sites": [["Ba", "4a", 0, 0, 0], ["Sr", "4b", 0.5, 0.5, 0.5], ["Ti", "8c", 0.25, 0.25, 0.25], ["O", "24d", 0, 0.25, 0.25]], "relaxed_in": "RPBE", "starting_structure": "a guess, made by putting Sr on some of the Ba sites of a supercell of BaTiO3", "before_relaxation": {"space_group": "Fm-3m", "cell": {"a": 7.899}, "sites": [["Ba", "4a", 0, 0, 0], ["Sr", "4b", 0.5, 0.5, 0.5], ["Ti", "8c", 0.25, 0.25, 0.25], ["O", "24d", 0, 0.25, 0.25]]}}, "notes_on_the_results": {"notes": ["Relaxed BaSrTi₂O₆: space group Fm-3m, 10 atoms in the primitive cell, 12.95 Å³ per atom, 5.34 g/cm³", "Neighbours: Ba has 12 O at 2.84 Å [BaO₁₂ cuboctahedron]. Sr has 12 O at 2.84 Å [SrO₁₂ cuboctahedron]. Ti has 6 O at 2.01 Å [TiO₆ octahedron]. O has 2 Ti at 2.01 Å (180° apart), 2 Ba at 2.84 Å and 2 Sr at 2.84 Å. The shortest Ba–Ti distance is 3.48 Å and Sr–Ti 3.48 Å.", "Formation energy: −2.908 eV per atom, from bcc Ba (space group Im-3m), fcc Sr (space group Fm-3m, ferromagnetic in RPBE, unlike the real metal), hcp Ti (space group P6_3/mmc) and O₂ molecules.", "Magnetism: no moments survive from a start with parallel spins.", "Band gap (RPBE): 1.79 eV, direct, at Γ."]}, "run_times": {"this_calculation": ["The learned potential PET-MAD, first guess at the structure, which DFT may not use (10 atoms): 14 s on 4 vCPUs (AMD EPYC).", "RPBE single point, 2 runs (10 atoms): 6 s (4×4×4 k-mesh, spin-polarised) and 6 s (7×7×7 k-mesh) on 4 vCPUs (Intel Xeon).", "RPBE relaxation (10 atoms, 4×4×4 k-mesh, 5 steps): 6 s on 4 vCPUs (Intel Xeon).", "RPBE single point with band energies, 2 runs (10 atoms, 4×4×4 k-mesh): 4 s (bands at 2 k-points) and 8 s (bands at 32 k-points) on 4 vCPUs (Intel Xeon).", "Together these used 2.9 vCPU-minutes."]}}